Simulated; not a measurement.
{"formula": "EuLu2Te4", "space_group": "P2/m", "property": "plasma frequency and Fermi velocity", "method": {"name": "r²SCAN+rVV10", "program": "The DFT code and BoltzTraP2 26.3.1", "known_error": "In our tests on 28 metals, its plasma frequencies missed the measured ones by 13% in the median and were mostly too high, most of all in the magnets Fe and FeSn, at 1.7 and 2.6 times the measured."}, "notes": ["BoltzTraP2 interpolated the bands from 666 irreducible k-points. The sums over the Fermi surface are at 300 K, without spin–orbit coupling. The plasma frequency is Drude's, unscreened. All electrons are taken to have one mean free path λ, which isn't calculated. Correlations that make electrons heavier are left out.", "These are the figures of the magnetic order that is given, and can change much with that order.", "The remaining notes are on the crystal's structure and ground state.", "r²SCAN can make the volume of a compound of divalent Eu 5% too small."], "caution": "Some of these results are doubtful; see the notes after them.", "structure": {"cell": {"a": 7.397, "b": 4.335, "c": 7.8, "beta": 107.88}, "sites": [["Eu", "1a", 0, 0, 0], ["Lu", "1f", 0, 0.5, 0.5], ["Lu", "1g", 0.5, 0, 0.5], ["Te", "2m", 0.2462, 0, 0.7296], ["Te", "2n", 0.2645, 0.5, 0.2654]], "relaxed_in": "r²SCAN+rVV10", "starting_structure": "a guess, made by putting other elements into another crystal's structure, and relaxing or resizing it with learned potentials"}, "values": {"plasma_frequency_eV": 0.48, "rms_fermi_velocity_1e5_m_per_s": 1.82, "resistivity_times_mean_free_path_1e-16_ohm_m2": 602, "lowest_plasma_frequency_eV": 0.17, "highest_plasma_frequency_eV": 0.57, "resistivity_times_mean_free_path_along_best_axis_1e-16_ohm_m2": 454, "resistivity_times_mean_free_path_along_worst_axis_1e-16_ohm_m2": null, "spin_polarisation_of_current_percent": 97}, "ground_state": {"method": "r²SCAN+rVV10", "program": "dft", "energy_above_hull_meV_per_atom": 18, "magnetic_order": "ferromagnetic", "kind_of_order_is_decided_in_this_method": false}, "notes_on_the_results": {"notes": ["The plasma frequency is 0.57 eV along [101], 0.57 along b and 0.17 at 4° from [10−1], with a root mean square of 0.48.", "The resistivity times λ is 454 × 10⁻¹⁶ Ω m² at 8° from [101], 461 along b and 1600 at 11° from [10−1], with a harmonic mean of 602. A product of over 999 isn't given as a value, since it is only rough, and the k-mesh's noise can make it far too low.", "The mean plasma frequency is 0.47 eV for the majority spin and 0.06 eV for the minority spin, which add in squares. In these sums the two spins have 0.09 and 0.00 states per eV and atom. With one relaxation time, the current's spin polarisation is 97%, in favour of the majority spin.", "A plasma frequency under 0.2 eV may be mostly the k-mesh's noise.", "r²SCAN+rVV10 puts europium's filled 4f states too high, so the real crystal may be a semiconductor, with no Fermi surface.", "In this method it has few carriers, whose number rests on a slight overlap of the bands, so these figures are only rough.", "The remaining notes are on the crystal's structure and ground state.", "The crystal lies 18 meV per atom above another structure of this formula, one built by analogy with a form of BaLu₂Te₄, in space group Pnma.", "The magnetic order is undecided, since the lowest states are too close to rank with confidence.", "r²SCAN puts europium's filled 4f states too high, which often closes a gap, and then makes its magnetic order unreliable. In that functional the crystal's electrons nearly fill whole bands, so the real one may well be a semiconductor.", "Spin–orbit coupling takes the ground state's density of states at the Fermi level from 0.12 to 0.52 per eV per atom. So large a change may come from a sharp peak, and is then unreliable.", "r²SCAN+rVV10 can choose the wrong magnetic order in a metal."]}, "run_times": {"this_property": ["r²SCAN+rVV10 single point with band energies, 5 runs (7 atoms, 384 k-points, spin-polarised): from 46 s (bands at 98 k-points) to 73 s (bands at 666 k-points) on 16 vCPUs (Intel Xeon), summing to 4.9 min.", "BoltzTraP2, band interpolation and Boltzmann transport, 3 runs (7 atoms, 11 bands): from 5 s (666 irreducible k-points) to 6 s (257 irreducible k-points) on 4 vCPUs, summing to 17 s.", "Together these used 80 vCPU-minutes."]}}